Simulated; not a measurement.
{"formula": "Nb2V3Ru", "space_group": "R-3m", "property": "Bader charges", "method": {"name": "r²SCAN, with Bader's analysis of the density", "program": "our DFT code", "known_error": "In our tests on over 100 crystals, our DFT code's and VASP's mean charges of an element differed by 0.01 e in the median, and by about 0.3 e at most, in perchlorates, where our DFT code's match a calculation with all the electrons."}, "notes": ["A Bader charge is not an oxidation state: in a salt it's usually smaller, and in an alloy it also counts how the atoms share the space.", "Our own script averages the atoms' charges, and gives any maximum of the density on a bond between two like atoms of a non-metal or metalloid to those atoms.", "Electrons between the atoms, as in an electride, count as an atom's unless the density has a maximum there."], "structure": {"cell": {"a": 5.077, "c": 12.23}, "sites": [["Nb", "6c", 0, 0, 0.3742], ["V", "9d", 0.5, 0, 0.5], ["Ru", "3a", 0, 0, 0]], "relaxed_in": "r²SCAN", "starting_structure": "a guess, made by putting other elements into another crystal's structure, and relaxing or resizing it with learned potentials"}, "values": {"mean_charges_e": {"Nb": 0.68, "V": 0.22, "Ru": -2.02}, "mean_basin_volumes_Å3": {"Nb": 16.2, "V": 12.6, "Ru": 20.9}}, "ground_state": {"method": "r²SCAN", "program": "our DFT code", "energy_above_hull_meV_per_atom": 0, "magnetic_order": "none"}, "run_times": {"this_property": ["Our DFT code, r²SCAN single point with Bader charges (6 atoms, 1,024 k-points): 25 s on 4 vCPUs (AMD EPYC)."]}}